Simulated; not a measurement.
{"formula": "FrSbBrF3", "space_group": "P-1", "property": "relaxed structure and formation energy", "method": {"name": "r²SCAN", "program": "dft", "known_error": "On oxides and halides in our tests, it missed measured formation enthalpies by 0.07 eV per atom and volumes by 1% on average."}, "notes": ["The values with spin–orbit coupling rest on a further run, with no atom moved. All the others leave it out.", "The hull is built from a list of measured and predicted phases of these elements, in the same method. Most of those were relaxed by a learned potential and then loosely by DFT, which in a few left the potential's cell as it was.", "A label such as F1 counts that element's sites, in the structure's order.", "Our list of phases has no other structure of this formula, so none was compared.", "Nearly all the compounds of Fr from which the hull is built are copies of like elements' compounds, so a missing competing phase is likelier than usual.", "Francium has no stable isotope, so this crystal is radioactive.", "The gap of a halide in r²SCAN is typically 25 to 35% too narrow, by our tests."], "structure": {"cell": {"a": 4.645, "b": 8.194, "c": 9.372, "alpha": 111.96, "beta": 98.64, "gamma": 102.94}, "sites": [["Fr", "2i", 0.0071, 0.1759, 0.3442], ["Sb", "2i", 0.3238, 0.6422, 0.2013], ["Br", "2i", 0.4477, 0.2676, 0.0595], ["F", "2i", 0.2332, 0.2872, 0.7176], ["F", "2i", 0.311, 0.6097, 0.3994], ["F", "2i", 0.3868, 0.9077, 0.3198]], "relaxed_in": "r²SCAN", "before_relaxation": {"source": "a guess, made by putting other elements into another crystal's structure, with its cell estimated from like compounds, by learned potentials and a fit to DFT's volumes", "space_group": "P-1", "cell": {"a": 4.666, "b": 8.088, "c": 9.364, "alpha": 111.35, "beta": 99.3, "gamma": 103.1}, "sites": [["Fr", "2i", 0.0102, 0.1827, 0.3458], ["Sb", "2i", 0.3189, 0.65, 0.2021], ["Br", "2i", 0.4439, 0.2694, 0.0628], ["F", "2i", 0.2316, 0.2783, 0.7134], ["F", "2i", 0.3089, 0.6174, 0.4041], ["F", "2i", 0.3906, 0.9229, 0.3184]]}}, "values": {"formation_energy_eV_per_atom": -2.352, "energy_above_hull_meV_per_atom": 0, "band_gap_eV": 4.28, "gap_is_direct": false, "least_direct_gap_eV": 4.39, "density_g_per_cm3": 5.14, "volume_Å3_per_atom": 25.95, "magnetic_order": "none", "formation_energy_with_spin_orbit_eV_per_atom": -2.344, "band_gap_with_spin_orbit_eV": 4.19, "least_direct_gap_with_spin_orbit_eV": 4.31, "dimensions_of_bonding": 3, "is_polar": false, "nearest_neighbours_Å": {"Sb–F": 1.95, "Sb–Br": 3.07, "Fr–F": 3.08}, "neighbours": {"Fr": "7 F at 3.08 to 3.50 Å and 3 Br (1 at 3.78, 1 at 3.84 and 1 at 3.98 Å) [1 more F at 4.06 Å]", "Sb": "3 F (1 at 1.95, 1 at 1.97 and 1 at 1.98 Å) and 2 Br at 3.07 and 3.08 Å [1 more F at 2.92 Å]", "Br": "2 Sb at 3.07 and 3.08 Å (91° apart) and 3 Fr (1 at 3.78, 1 at 3.84 and 1 at 3.98 Å)", "F1": "1 Sb at 1.95 Å and 2 Fr at 3.20 and 3.50 Å", "F2": "1 Sb at 1.98 Å and 3 Fr (1 at 3.18, 1 at 3.31 and 1 at 3.32 Å)", "F3": "1 Sb at 1.97 Å and 2 Fr at 3.08 and 3.13 Å"}, "shortest_distances_of_other_pairs_Å": {"Sb–Sb": 3.95}, "lowest_mixture_of_other_formulas": [{"formula": "FrSbF4", "space_group": "Pbam", "share_of_atoms": 0.556, "formation_energy_eV_per_atom": -2.717, "structure_is_by_analogy": true}, {"formula": "Fr3Sb2Br9", "space_group": "P-3m1", "share_of_atoms": 0.259, "formation_energy_eV_per_atom": -1.33, "structure_is_by_analogy": true}, {"formula": "FrSb2F7", "space_group": "C2/c", "share_of_atoms": 0.185, "formation_energy_eV_per_atom": -2.642, "structure_is_by_analogy": true}], "energy_above_that_mixture_meV_per_atom": -8}, "notes_on_the_results": {"notes": ["DFT reaches this structure both by itself and after a learned potential has taken the relaxation's first steps. No distortion of lower symmetry was looked for, except any that an order of spins or orbitals brings, so the crystal may be unstable against one.", "Through its 2 Br and 3 F, Sb shares an edge with 1 Sb. That count leaves out Fr.", "The formation energy is relative to bcc Fr (a calculated form, as the solid has never been made), rhombohedral Sb, solid Br₂ and F₂ molecules.", "The relaxed crystal is itself among the listed phases, one built by analogy with a form of CsSbBrF₃.", "No moments survive from a start with parallel spins.", "The band gap is indirect, from the zone-boundary point k = (0, 0, 0.5) to the zone-boundary point k = (0, 0.5, −0.5). The least direct gap lies at a point near k = (0, 0.4, −0.42). Here k is in the reciprocal axes of the conventional cell."]}, "run_times": {"relaxation_and_ground_state": ["The learned potential PET-MAD, first guess at the structure, which DFT may not use (12 atoms): 9 s on 4 vCPUs (AMD EPYC).", "r²SCAN single point, 3 runs (12 atoms): from 23 s (24 k-points) to 82 s (40 k-points, spin-polarised) on 4 vCPUs (Intel Xeon), summing to 3.0 min.", "r²SCAN single point (12 atoms, 160 k-points): 24 s on 16 vCPUs (Intel Xeon).", "r²SCAN relaxation, 3 runs (12 atoms): from 7 s (40 k-points, 2 steps) to 33 s (36 k-points, 13 steps) on 16 vCPUs (AMD EPYC), summing to 52 s.", "r²SCAN single point with band energies, 2 runs (12 atoms, 40 k-points): 11 s (bands at 45 k-points) and 22 s (bands at 146 k-points) on 16 vCPUs (Intel Xeon).", "r²SCAN single point with band energies (12 atoms, 40 k-points, bands at 15 k-points): 44 s on 4 vCPUs (Intel Xeon).", "r²SCAN+SOC single point with band energies (12 atoms, 24 k-points, bands at 13 k-points): 22 s on 16 vCPUs (AMD EPYC).", "Together these used 51 vCPU-minutes."]}}